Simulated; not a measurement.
{"formula": "TaPt6Ag", "space_group": "P4/mmm", "property": "orbital make-up of the electronic states", "method": {"name": "r²SCAN, with Löwdin's projections of the states", "program": "our DFT code", "known_error": "In our tests on 61 crystals, our DFT code and VASP agreed within 0.05 eV on a centre and 1 point on a share nine times in ten, but another choice of orbitals often changes a share by 10 to 60% of itself, and typically moves a centre by 0.1 eV, or by 0.3 for an early metal's d and 0.7 for a metal's p."}, "notes": ["Our DFT code projects the states on free atoms' orbitals, made orthogonal by Löwdin's method, and our own script averages over energy, so counts and shares are approximate.", "A shell's centre is the mean energy of the middle 80% of its filled states, over all its element's atoms, and its marks are the means around their 10% and 90% points. Its count includes its share of the bonds, so a formally empty shell has one too.", "Energies are from the Fermi level, and states are counted down to −12 eV, or −17 for Ta 5d. A shell may have gaps between its marks, so its centre is a mean and needn't be a level. Weight in a distant band can pull a mark far out, and the centre too.", "Densities of states are of both spins, and are converged to about 5%, except beside narrow peaks and in dips. Those at the Fermi level are averaged over about 0.1 eV, so beside a steep edge they take in its tail.", "The rest of the states lies in shells that aren't named, such as most elements' outer s, or in no orbital, as between the atoms. Most metals' empty p shells aren't projected on, so their neighbours' counts and shares take in part of that weight.", "These states are calculated without spin–orbit coupling, which would split Pt 5d and Ta 5d."], "structure": {"cell": {"a": 3.984, "c": 7.865}, "sites": [["Ta", "1a", 0, 0, 0], ["Pt", "1c", 0.5, 0.5, 0], ["Pt", "1d", 0.5, 0.5, 0.5], ["Pt", "4i", 0, 0.5, 0.2409], ["Ag", "1b", 0, 0, 0.5]], "relaxed_in": "r²SCAN", "starting_structure": "a guess, made by putting other elements into another crystal's structure, and relaxing or resizing it with learned potentials"}, "values": {"filled_shells": {"Ta 5d": {"electrons_per_atom": 3.7, "centre_eV": -4.02, "lower_mark_eV": -6.7, "upper_mark_eV": -1.1}, "Pt 5d": {"electrons_per_atom": 9.0, "centre_eV": -3.47, "lower_mark_eV": -6.1, "upper_mark_eV": -1.0}, "Ag 4d": {"electrons_per_atom": 9.8, "centre_eV": -4.27, "lower_mark_eV": -6.0, "upper_mark_eV": -1.9}}, "states_at_the_fermi_level_per_eV_per_atom": 0.74, "mean_states_per_eV_per_atom_in_ranges_from_the_fermi_level": {"−1.5 to 0 eV": 0.92, "−0.3 to 0 eV": 0.89, "0 to 0.3 eV": 0.55, "0 to 1.5 eV": 0.38}, "shares_at_the_fermi_level_percent": {"Pt 5d": 81, "Ta 5d": 6, "Ag 4d": 3, "the rest": 10}, "states_at_the_fermi_level_per_eV_per_atom_of_its_element": {"Ta 5d": 0.33, "Pt 5d": 0.79, "Ag 4d": 0.18}}, "ground_state": {"method": "r²SCAN", "program": "our DFT code", "energy_above_hull_meV_per_atom": 0, "magnetic_order": "none"}, "notes_on_the_results": {"notes": ["Within 1.5 eV of the Fermi level the density of states, per eV and atom and averaged over about 0.1 eV, is highest (1.28) at the lower end of that range. Within 1.5 eV of the Fermi level it is lowest (0.062) at +0.75 eV."]}, "run_times": {"this_property": ["Our DFT code, r²SCAN single point with density of states (8 atoms, 405 k-points, 2,601-point k-mesh for the density of states): 13 s on 16 vCPUs (AMD EPYC)."]}}